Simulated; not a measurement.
{"material": "P4₂/mnm MgF₂(110) on F-43m BAs(111)B", "family": "junctions of semiconductors and insulators", "design": {"substrate": "BAs", "film": "MgF2", "fit": 1}, "method": "One abrupt interface between two stoichiometric slabs in vacuum, at 0 K, with the film strained to the substrate. Indices are on the axes of each space group's standard setting. Each crystal was relaxed beforehand in r²SCAN+rVV10 in VASP. The learned potential PET-MAD ranked its faces and endings, and with D3 chose the arrangement, and but for magnetic metals and some other magnets set the film's thinning and inner displacements and each slab's far face, which DFT holds as they are. r²SCAN+rVV10 in our DFT code (PAW, 480 eV, dipole correction) relaxed up to 6 Å on each side of the interface, and the same atoms of each slab alone, for up to three pairs of endings. The values are those of the pair whose joined cell has the lowest energy in that DFT, once their unlike far faces are allowed for. The joined cells have the same atoms, and what one far face costs more than another is taken from single points of the same method, on slabs as wide as one repeat of the ending, which have those far faces, as the potential relaxed them, under the same top. Band edges are those of the unstrained bulk crystals in HSE06, plus any spin–orbit shift, lined up by the atoms' potentials in each slab's middle, and followed to the interface along any field there. The spin–orbit shifts of BAs are from r²SCAN in VASP.", "check_against_measurements": {"summary": "The valence offsets were compared with published measurements on 103 pairs, whatever face was measured, and the conduction offsets on 40, many of them derived from measured gaps. They were 0.91 and 0.93 eV off (root mean square). Half of the valence offsets were within 0.38 eV, but 19 missed by over 1 eV, and the worst by 3.9 eV. Sorted afterwards, those with a face that is said to be made neutral by a partly filled plane, or with a warning of a field, did no better than predicting no change, and those with a gap of over 6 eV were about 1.2 eV off. The work and the dipole are unchecked. About a fifth of the library was added after this comparison: most of its magnets, ordered alloys and semimetals, every crystal of over 24 atoms, and those with Pr, Nd or a noble gas.", "properties": {"valence offset": {"bar": "missed, with a mean error in a change of 0.92 eV, against a bar of 0.35 and 1.76 for predicting no change", "least_change_taken_as_resolved": "0.95 eV"}, "conduction offset": {"bar": "missed, with a mean error in a change of 0.70 eV, against a bar of 0.35 and 1.42 for predicting no change", "least_change_taken_as_resolved": "0.95 eV"}}}, "known_limit": "Our DFT code often warns that a k-mesh, which is shifted off Γ, lacks the crystal's symmetry. For 107 bulk crystals with that warning, the HSE06 gaps were within 0.1 eV of VASP's. Its effect on the slabs is untested.", "warnings": ["Nothing tests how far the two crystals would react in time, or whether this interface could be grown. Other faces, endings or oxygen contents can give very different values."], "caution": "Some of these results are doubtful; see the notes after them.", "substrate": {"formula": "BAs", "space_group": "F-43m", "lattice_lengths_A": [4.78, 4.78, 4.78], "face": "(111)B", "cells_in_the_ending": 4, "outer_planes_before_relaxing": "B, As₄ at 2.1 Å, B₄ at 2.8 Å", "on_the_relaxed_bare_face": "each element's outermost atom lies at a depth of 0.0 Å for B and 0.5 Å for As", "hse06_gap_eV": 1.75, "r2scan_rvv10_gap_without_spin_orbit_coupling_eV": 1.34, "spin_orbit_coupling_included": true, "bare_ionisation_energy_eV": 5.31, "bare_electron_affinity_eV": 3.56}, "film": {"formula": "MgF2", "space_group": "P4_2/mnm", "lattice_lengths_A": [4.586, 4.586, 3.027], "face": "(110)", "cells_in_the_ending": 1, "outer_planes_before_relaxing": "F, Mg₂F₂ at 1.3 Å, F at 2.6 Å", "on_the_relaxed_bare_face": "each element's outermost atom lies at a depth of 0.0 Å for F and 1.2 Å for Mg", "note": "The lattice lengths are the unstrained crystal's, and the bare levels the strained film's.", "hse06_gap_eV": 9.63, "r2scan_rvv10_gap_without_spin_orbit_coupling_eV": 8.14, "spin_orbit_coupling_included": false, "bare_ionisation_energy_eV": 11.52, "bare_electron_affinity_eV": 1.89}, "fit": "4 cells of MgF₂(110) on 8 of BAs(111)B, with [1-10] along [10-1], in 79.2 Å² and 272 atoms; the film is strained by +4.2% and −3.3% in the plane and +0.7% along its normal", "values": {"valence_offset_eV": -6.78, "conduction_offset_eV": 1.09, "work_of_separation_J_per_m2": 0.31, "shortest_distance_across_A": 1.51, "interface_dipole_eV": -0.58, "alignment": "straddling (type I), with the lower conduction edge in BAs and the higher valence edge in BAs"}, "standard_errors": {}, "definitions": {"valence_offset_eV": "The film's valence edge less the substrate's.", "conduction_offset_eV": "The film's conduction edge less the substrate's.", "work_of_separation_J_per_m2": "The energy to part the interface into two relaxed slabs, with the film still strained.", "shortest_distance_across_A": "The shortest distance between an atom of the substrate and one of the film.", "interface_dipole_eV": "How far joining raises the film's levels against the substrate's, from where a common vacuum level puts them."}, "search": ["the learned potential PET-MAD, with D3's dispersion, relaxed 32 placings of 2 pairs of endings, and has a work of separation of 0.41 J/m² for this one", "BAs(111)B is made neutral by a partly filled outer plane, and ends, before relaxing and in 4 cells of its face, in B, As₄ at 2.1 Å, B₄ at 2.8 Å", "MgF₂ ends, before relaxing and in one cell of its face, in F, Mg₂F₂ at 1.3 Å, F at 2.6 Å"], "other_endings": ["in the same DFT with BAs ending in As₃, B₄ at 0.7 Å, As₄ at 2.8 Å, which ranks 0.13 J/m² behind: valence offset −6.01 eV, conduction offset +1.86 eV, dipole +0.09 eV and work of separation 0.23 J/m², with F–As nearest across (its joined cell's furthest atom, of B, moved 0.95 Å; less sure, for a field in a slab, next to no gap in the joined cell and states deep in a bare slab's gap)"], "bonding": "shortest distance across 1.51 Å (F–B, the film's atom first); contacts within 1.17 times their covalent radii and 0.7 Å of both atoms' shortest: F–B 1.3 per nm² at 1.51 Å", "structure": {"cell_A": [[6.761, 0.0, 0.0], [0.0, 11.71, 0.0], [0.0, 0.0, 56.0]], "symbols": "B B B As As As As B B B B As As As As B B B B As As As As B B B B As As As As B B B B As As As As B B B B As As As As B B B B As As As As B B B B As As As As B B B B As As As As B B B B As As As As B B B B As As As As B B B B As As As As B B B B As As As As B B B B As As As As B B B B As As As As B B B B As As As As B F Mg Mg F F F F Mg Mg F F F F Mg Mg F F F F Mg Mg F F F F Mg Mg F F F F Mg Mg F F F F Mg Mg F F F F Mg Mg F F F F Mg Mg F F F F Mg Mg F F F F Mg Mg F F F F Mg Mg F F F F Mg Mg F F F F Mg Mg F F F F Mg Mg F F F F Mg Mg F F F F Mg Mg F F F F Mg Mg F F F F Mg Mg F F F F Mg Mg F F F F Mg Mg F F F F Mg Mg F F F F Mg Mg F F F F Mg Mg F F F", "substrate_atoms": 128, "positions_from_the_learned_potential_A": [[0.07, 3.87, 7.45], [1.69, 1.06, 7.45], [3.32, 3.87, 7.46], [3.5, 1.89, 7.59], [1.69, 5.02, 7.6], [6.65, 1.89, 7.6], [5.07, 4.88, 7.66], [1.69, 4.89, 9.74], [3.39, 1.95, 9.75], [5.07, 4.88, 9.8], [6.76, 1.95, 9.74], [5.07, 2.93, 10.45], [6.76, 0.0, 10.45], [1.69, 2.93, 10.44], [3.39, 0.0, 10.45], [0.0, 0.0, 12.51], [5.07, 2.93, 12.51], [3.38, -0.0, 12.51], [1.69, 2.93, 12.51], [0.0, 3.9, 13.2], [1.69, 0.98, 13.2], [3.38, 3.9, 13.2], [5.07, 0.98, 13.2], [1.69, 0.98, 15.27], [0.0, 3.9, 15.27], [5.07, 0.98, 15.27], [3.38, 3.9, 15.27], [1.69, 4.88, 15.96], [3.38, 1.95, 15.96], [5.07, 4.88, 15.96], [0.0, 1.95, 15.96], [3.38, 1.95, 18.03], [1.69, 4.88, 18.03], [0.0, 1.95, 18.03], [5.07, 4.88, 18.03], [0.0, 0.0, 18.72], [5.07, 2.93, 18.72], [3.38, -0.0, 18.72], [1.69, 2.93, 18.72], [5.07, 2.93, 20.79], [3.38, 5.85, 20.79], [1.69, 2.93, 20.79], [0.0, 5.85, 20.79], [1.69, 0.98, 21.48], [0.0, 3.9, 21.48], [5.07, 0.98, 21.48], [3.38, 3.9, 21.48], [6.73, 3.89, 23.53], [1.69, 0.99, 23.58], [3.4, 3.89, 23.53], [5.07, 1.0, 23.55], [3.39, 1.96, 24.3], [1.68, 4.88, 24.03], [6.75, 1.96, 24.3], [5.06, 4.86, 24.3], [1.68, 4.88, 25.96], [3.44, 2.0, 26.44], [5.06, 4.8, 26.45], [6.69, 2.01, 26.44], [5.06, 2.92, 27.32], [3.26, 5.78, 26.98], [1.68, 3.06, 26.96], [0.1, 5.78, 26.98], [1.68, 4.85, 28.08], [3.45, 9.72, 7.45], [5.07, 6.91, 7.45], [6.7, 9.73, 7.46], [0.11, 7.75, 7.59], [5.07, 10.87, 7.6], [3.27, 7.74, 7.6], [1.69, 10.74, 7.66], [5.07, 10.74, 9.74], [0.01, 7.8, 9.75], [1.69, 10.74, 9.8], [3.38, 7.8, 9.74], [1.69, 8.78, 10.45], [3.38, 5.86, 10.45], [5.07, 8.79, 10.44], [0.01, 5.86, 10.45], [3.38, 5.85, 12.51], [1.69, 8.78, 12.51], [0.0, 5.85, 12.51], [5.07, 8.78, 12.51], [3.38, 9.76, 13.2], [5.07, 6.83, 13.2], [0.0, 9.76, 13.2], [1.69, 6.83, 13.2], [5.07, 6.83, 15.27], [3.38, 9.76, 15.27], [1.69, 6.83, 15.27], [0.0, 9.76, 15.27], [5.07, 10.73, 15.96], [6.76, 7.81, 15.96], [1.69, 10.73, 15.96], [3.38, 7.81, 15.96], [0.0, 7.81, 18.03], [5.07, 10.73, 18.03], [3.38, 7.81, 18.03], [1.69, 10.73, 18.03], [3.38, 5.85, 18.72], [1.69, 8.78, 18.72], [0.0, 5.85, 18.72], [5.07, 8.78, 18.72], [1.69, 8.78, 20.79], [0.0, 0.0, 20.79], [5.07, 8.78, 20.79], [3.38, -0.0, 20.79], [5.07, 6.83, 21.48], [3.38, 9.76, 21.48], [1.69, 6.83, 21.48], [0.0, 9.76, 21.48], [3.36, 9.74, 23.54], [5.07, 6.82, 23.58], [0.02, 9.74, 23.54], [1.69, 6.85, 23.53], [6.76, 7.8, 24.27], [5.07, 10.73, 24.12], [3.38, 7.8, 24.27], [1.69, 10.74, 24.27], [5.06, 10.74, 26.06], [0.05, 7.81, 26.4], [1.68, 10.68, 26.38], [3.31, 7.81, 26.41], [1.68, 8.79, 27.06], [6.73, 11.7, 27.03], [5.06, 8.79, 27.04], [3.39, 11.7, 27.03], [5.06, 10.74, 27.78], [5.05, 4.76, 48.55], [1.67, 4.76, 47.13], [5.05, 6.23, 47.37], [0.4, 6.22, 47.34], [2.94, 6.23, 47.34], [5.05, 4.76, 45.96], [1.67, 4.76, 45.21], [5.05, 4.76, 43.98], [1.67, 6.23, 43.9], [3.7, 6.23, 43.95], [6.4, 6.22, 43.94], [1.67, 4.76, 42.63], [5.05, 4.76, 41.96], [1.67, 4.76, 40.66], [5.05, 6.23, 40.66], [0.33, 6.23, 40.66], [3.01, 6.22, 40.66], [5.05, 4.76, 39.36], [1.67, 4.76, 38.69], [5.05, 4.76, 37.39], [1.67, 6.23, 37.39], [3.71, 6.23, 37.4], [6.39, 6.22, 37.4], [1.67, 4.76, 36.1], [5.05, 4.76, 35.43], [1.67, 4.76, 34.14], [5.05, 6.23, 34.17], [0.33, 6.22, 34.09], [3.01, 6.22, 34.09], [5.05, 4.76, 32.85], [1.67, 4.74, 32.11], [5.05, 4.75, 30.94], [1.67, 6.28, 30.93], [3.77, 6.2, 30.74], [6.34, 6.2, 30.75], [1.67, 4.79, 29.57], [5.05, 7.69, 48.55], [1.67, 7.69, 47.13], [5.05, 9.15, 47.37], [0.4, 9.15, 47.34], [2.94, 9.15, 47.34], [5.05, 7.69, 45.96], [1.67, 7.69, 45.21], [5.05, 7.69, 43.98], [1.67, 9.15, 43.9], [3.7, 9.15, 43.95], [6.4, 9.15, 43.94], [1.67, 7.69, 42.63], [5.05, 7.69, 41.96], [1.67, 7.69, 40.66], [5.05, 9.15, 40.66], [0.33, 9.16, 40.66], [3.01, 9.15, 40.66], [5.05, 7.69, 39.36], [1.67, 7.69, 38.69], [5.05, 7.69, 37.39], [1.67, 9.15, 37.39], [3.71, 9.16, 37.4], [6.39, 9.15, 37.4], [1.67, 7.69, 36.1], [5.05, 7.69, 35.43], [1.67, 7.7, 34.14], [5.05, 9.17, 34.14], [0.32, 9.15, 34.12], [3.02, 9.15, 34.12], [5.05, 7.67, 32.83], [1.67, 7.75, 32.18], [5.05, 7.7, 30.91], [1.67, 9.16, 30.72], [3.76, 9.13, 30.71], [6.34, 9.13, 30.71], [1.67, 7.6, 29.64], [5.05, 10.62, 48.55], [1.67, 10.62, 47.13], [5.05, 0.37, 47.37], [0.4, 0.37, 47.34], [2.94, 0.37, 47.34], [5.05, 10.62, 45.96], [1.67, 10.62, 45.21], [5.05, 10.62, 43.98], [1.67, 0.37, 43.9], [3.7, 0.37, 43.95], [6.4, 0.37, 43.94], [1.67, 10.62, 42.63], [5.05, 10.62, 41.96], [1.67, 10.62, 40.66], [5.05, 0.37, 40.66], [0.33, 0.38, 40.66], [3.01, 0.37, 40.66], [5.05, 10.62, 39.36], [1.67, 10.62, 38.69], [5.05, 10.62, 37.39], [1.67, 0.37, 37.39], [3.71, 0.38, 37.4], [6.39, 0.37, 37.4], [1.67, 10.62, 36.1], [5.05, 10.62, 35.43], [1.67, 10.61, 34.1], [5.05, 0.37, 34.12], [0.32, 0.37, 34.11], [3.02, 0.37, 34.11], [5.05, 10.61, 32.78], [1.67, 10.6, 32.11], [5.05, 10.62, 30.78], [1.67, 0.35, 30.75], [3.76, 0.4, 30.72], [6.35, 0.4, 30.73], [1.68, 10.63, 29.55], [5.05, 1.84, 48.55], [1.67, 1.83, 47.13], [5.05, 3.3, 47.37], [0.4, 3.3, 47.34], [2.94, 3.3, 47.34], [5.05, 1.83, 45.96], [1.67, 1.83, 45.21], [5.05, 1.83, 43.98], [1.67, 3.3, 43.9], [3.7, 3.3, 43.95], [6.4, 3.3, 43.94], [1.67, 1.83, 42.63], [5.05, 1.83, 41.96], [1.67, 1.84, 40.66], [5.05, 3.3, 40.66], [0.33, 3.3, 40.66], [3.01, 3.3, 40.66], [5.05, 1.83, 39.36], [1.67, 1.83, 38.69], [5.05, 1.84, 37.39], [1.67, 3.3, 37.39], [3.71, 3.3, 37.4], [6.39, 3.3, 37.4], [1.67, 1.83, 36.1], [5.05, 1.83, 35.43], [1.67, 1.82, 34.13], [5.05, 3.29, 34.15], [0.33, 3.3, 34.09], [3.01, 3.3, 34.1], [5.05, 1.85, 32.79], [1.67, 1.79, 32.16], [5.05, 1.85, 30.82], [1.67, 3.22, 30.86], [3.74, 3.33, 30.75], [6.37, 3.33, 30.76], [1.67, 1.85, 29.59]], "relaxed_positions_A": [[0.07, 3.87, 7.45], [1.69, 1.06, 7.45], [3.32, 3.87, 7.46], [3.5, 1.89, 7.59], [1.69, 5.02, 7.6], [6.65, 1.89, 7.6], [5.07, 4.88, 7.66], [1.69, 4.89, 9.74], [3.39, 1.95, 9.75], [5.07, 4.88, 9.8], [6.76, 1.95, 9.74], [5.07, 2.93, 10.45], [6.76, 0.0, 10.45], [1.69, 2.93, 10.44], [3.39, 0.0, 10.45], [0.0, 0.0, 12.51], [5.07, 2.93, 12.51], [3.38, 0.0, 12.51], [1.69, 2.93, 12.51], [0.0, 3.9, 13.2], [1.69, 0.98, 13.2], [3.38, 3.9, 13.2], [5.07, 0.98, 13.2], [1.69, 0.98, 15.27], [0.0, 3.9, 15.27], [5.07, 0.98, 15.27], [3.38, 3.9, 15.27], [1.69, 4.88, 15.96], [3.38, 1.95, 15.96], [5.07, 4.88, 15.96], [0.0, 1.95, 15.96], [3.38, 1.95, 18.03], [1.69, 4.88, 18.03], [0.0, 1.95, 18.03], [5.07, 4.88, 18.03], [0.0, 0.0, 18.72], [5.07, 2.93, 18.72], [3.38, 0.0, 18.72], [1.69, 2.93, 18.72], [5.07, 2.93, 20.79], [3.38, 5.85, 20.79], [1.69, 2.93, 20.79], [0.0, 5.85, 20.79], [1.69, 0.98, 21.48], [0.0, 3.9, 21.48], [5.07, 0.98, 21.48], [3.38, 3.9, 21.48], [6.74, 3.89, 23.53], [1.69, 0.99, 23.58], [3.4, 3.89, 23.53], [5.07, 1.0, 23.55], [3.38, 1.96, 24.29], [1.69, 4.89, 24.05], [6.75, 1.96, 24.29], [5.07, 4.87, 24.3], [1.69, 4.88, 25.99], [3.45, 2.01, 26.42], [5.07, 4.8, 26.42], [6.69, 2.01, 26.42], [5.07, 2.92, 27.31], [3.29, 5.79, 27.0], [1.69, 3.04, 26.95], [0.09, 5.79, 27.0], [1.68, 4.84, 28.06], [3.45, 9.72, 7.45], [5.07, 6.91, 7.45], [6.7, 9.73, 7.46], [0.11, 7.75, 7.59], [5.07, 10.87, 7.6], [3.27, 7.74, 7.6], [1.69, 10.74, 7.66], [5.07, 10.74, 9.74], [0.01, 7.8, 9.75], [1.69, 10.74, 9.8], [3.38, 7.8, 9.74], [1.69, 8.78, 10.45], [3.38, 5.86, 10.45], [5.07, 8.79, 10.44], [0.01, 5.86, 10.45], [3.38, 5.85, 12.51], [1.69, 8.78, 12.51], [0.0, 5.85, 12.51], [5.07, 8.78, 12.51], [3.38, 9.76, 13.2], [5.07, 6.83, 13.2], [0.0, 9.76, 13.2], [1.69, 6.83, 13.2], [5.07, 6.83, 15.27], [3.38, 9.76, 15.27], [1.69, 6.83, 15.27], [0.0, 9.76, 15.27], [5.07, 10.73, 15.96], [6.76, 7.81, 15.96], [1.69, 10.73, 15.96], [3.38, 7.81, 15.96], [0.0, 7.81, 18.03], [5.07, 10.73, 18.03], [3.38, 7.81, 18.03], [1.69, 10.73, 18.03], [3.38, 5.85, 18.72], [1.69, 8.78, 18.72], [0.0, 5.85, 18.72], [5.07, 8.78, 18.72], [1.69, 8.78, 20.79], [0.0, 0.0, 20.79], [5.07, 8.78, 20.79], [3.38, 0.0, 20.79], [5.07, 6.83, 21.48], [3.38, 9.76, 21.48], [1.69, 6.83, 21.48], [0.0, 9.76, 21.48], [3.36, 9.74, 23.55], [5.07, 6.82, 23.57], [0.02, 9.74, 23.55], [1.69, 6.86, 23.52], [6.76, 7.8, 24.27], [5.07, 10.73, 24.12], [3.38, 7.8, 24.27], [1.69, 10.74, 24.27], [5.07, 10.74, 26.1], [0.07, 7.83, 26.37], [1.69, 10.66, 26.36], [3.3, 7.83, 26.38], [1.69, 8.8, 27.16], [6.75, 11.71, 27.02], [5.07, 8.77, 27.04], [3.38, 11.71, 27.02], [5.07, 10.75, 27.83], [5.05, 4.75, 48.56], [1.67, 4.75, 47.14], [5.06, 6.21, 47.38], [0.4, 6.21, 47.34], [2.95, 6.21, 47.35], [5.05, 4.75, 45.97], [1.67, 4.75, 45.22], [5.05, 4.75, 43.99], [1.67, 6.21, 43.91], [3.71, 6.21, 43.95], [6.4, 6.21, 43.95], [1.67, 4.75, 42.64], [5.05, 4.75, 41.97], [1.67, 4.75, 40.67], [5.05, 6.21, 40.67], [0.33, 6.22, 40.67], [3.01, 6.21, 40.67], [5.05, 4.75, 39.37], [1.67, 4.75, 38.7], [5.05, 4.75, 37.4], [1.67, 6.21, 37.4], [3.71, 6.22, 37.41], [6.4, 6.21, 37.4], [1.67, 4.75, 36.11], [5.05, 4.75, 35.43], [1.67, 4.74, 34.13], [5.05, 6.21, 34.16], [0.34, 6.2, 34.12], [3.01, 6.2, 34.12], [5.05, 4.75, 32.85], [1.68, 4.71, 32.13], [5.06, 4.74, 30.92], [1.68, 6.25, 30.94], [3.77, 6.19, 30.79], [6.34, 6.19, 30.79], [1.68, 4.77, 29.57], [5.05, 7.68, 48.56], [1.67, 7.68, 47.14], [5.06, 9.14, 47.38], [0.4, 9.14, 47.34], [2.95, 9.14, 47.35], [5.05, 7.68, 45.97], [1.67, 7.68, 45.22], [5.05, 7.68, 43.99], [1.67, 9.14, 43.91], [3.71, 9.14, 43.95], [6.4, 9.14, 43.95], [1.67, 7.68, 42.64], [5.05, 7.68, 41.97], [1.67, 7.68, 40.67], [5.05, 9.14, 40.67], [0.33, 9.15, 40.67], [3.01, 9.14, 40.67], [5.05, 7.68, 39.37], [1.67, 7.68, 38.7], [5.05, 7.68, 37.4], [1.67, 9.14, 37.4], [3.71, 9.15, 37.41], [6.4, 9.14, 37.4], [1.67, 7.68, 36.11], [5.05, 7.68, 35.43], [1.67, 7.69, 34.14], [5.05, 9.16, 34.13], [0.32, 9.14, 34.15], [3.03, 9.14, 34.15], [5.05, 7.66, 32.84], [1.68, 7.72, 32.2], [5.06, 7.68, 30.91], [1.68, 9.14, 30.7], [3.76, 9.12, 30.74], [6.35, 9.12, 30.75], [1.67, 7.56, 29.68], [5.05, 10.6, 48.56], [1.67, 10.6, 47.14], [5.06, 0.36, 47.38], [0.4, 0.36, 47.34], [2.95, 0.36, 47.35], [5.05, 10.6, 45.97], [1.67, 10.6, 45.22], [5.05, 10.6, 43.99], [1.67, 0.36, 43.91], [3.71, 0.36, 43.95], [6.4, 0.36, 43.95], [1.67, 10.6, 42.64], [5.05, 10.6, 41.97], [1.67, 10.61, 40.67], [5.05, 0.36, 40.67], [0.33, 0.36, 40.67], [3.01, 0.36, 40.67], [5.05, 10.6, 39.37], [1.67, 10.6, 38.7], [5.05, 10.61, 37.4], [1.67, 0.36, 37.4], [3.71, 0.36, 37.41], [6.4, 0.36, 37.4], [1.67, 10.6, 36.11], [5.05, 10.6, 35.43], [1.67, 10.6, 34.1], [5.05, 0.35, 34.1], [0.32, 0.35, 34.14], [3.02, 0.35, 34.14], [5.05, 10.59, 32.78], [1.68, 10.58, 32.14], [5.06, 10.61, 30.72], [1.68, 0.34, 30.78], [3.76, 0.38, 30.77], [6.35, 0.38, 30.77], [1.68, 10.64, 29.58], [5.05, 1.82, 48.56], [1.67, 1.82, 47.14], [5.06, 3.29, 47.38], [0.4, 3.28, 47.34], [2.95, 3.29, 47.35], [5.05, 1.82, 45.97], [1.67, 1.82, 45.22], [5.05, 1.82, 43.99], [1.67, 3.29, 43.91], [3.71, 3.28, 43.95], [6.4, 3.28, 43.95], [1.67, 1.82, 42.64], [5.05, 1.82, 41.97], [1.67, 1.82, 40.67], [5.05, 3.29, 40.67], [0.33, 3.29, 40.67], [3.01, 3.28, 40.67], [5.05, 1.82, 39.37], [1.67, 1.82, 38.7], [5.05, 1.82, 37.4], [1.67, 3.29, 37.4], [3.71, 3.29, 37.41], [6.4, 3.28, 37.4], [1.67, 1.82, 36.11], [5.05, 1.82, 35.43], [1.67, 1.81, 34.13], [5.05, 3.27, 34.14], [0.33, 3.28, 34.13], [3.02, 3.28, 34.13], [5.05, 1.84, 32.81], [1.68, 1.79, 32.18], [5.06, 1.83, 30.82], [1.68, 3.21, 30.85], [3.74, 3.31, 30.79], [6.37, 3.31, 30.8], [1.67, 1.82, 29.6]], "largest_force_eV_per_A": 0.065}, "notes_on_the_results": {"warnings": ["Alone, the slab of BAs has states deep in its gap, as a face that isn't fully reconstructed does. Its bare levels, the dipole and the work may therefore be far from a real surface's, and so may the line-up where the crystals hardly bond.", "The joined cell has rearranged, moving an atom of B in BAs by 2.3 Å, and another search could end elsewhere.", "Alone, the slab of BAs has rearranged, moving an atom of B by 2.4 Å. Its bare levels are that slab's, and the work is measured against it.", "The comparison with measurements ranked the pairs of endings by their works of separation less the learned potential's costs of cutting their faces, and wasn't repeated with this ranking."]}, "run_times": ["structure search with the learned potential PET-MAD and D3 (272 atoms): 895 s on 16 vCPUs (AMD EPYC).", "r²SCAN+rVV10 potentials and edges of a bulk crystal in our DFT code, 2 runs (2 to 6 atoms): 3 to 4 s each on 16 vCPUs (AMD EPYC).", "HSE06 band edges of a bulk crystal in our DFT code, 2 runs (2 to 6 atoms): 5 to 8 s each on 16 vCPUs (Intel Xeon).", "r²SCAN+rVV10 relaxation of a slab in our DFT code, 5 runs (128 to 272 atoms): 142 to 2,233 s each on 16 vCPUs (AMD EPYC).", "r²SCAN+rVV10 single point of a slab in our DFT code, 5 runs (128 to 272 atoms): 44 to 358 s each on 16 vCPUs (AMD EPYC).", "r²SCAN+rVV10 single points of two or three slabs that differ in their far faces, for the ranking, in our DFT code (64 to 72 atoms): 138 s on 16 vCPUs (Intel Xeon).", "HSE06 band edges of BAs, at listed points and over the zone, in our DFT code (2 atoms): 9 s on 16 vCPUs (AMD EPYC).", "HSE06 band edges of MgF₂, at listed points and over the zone, in our DFT code (6 atoms): 9 s on 16 vCPUs (AMD EPYC)."]}